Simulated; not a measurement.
{"formula": "In4GeSb2Po", "space_group": "I-42m", "property": "Bader charges", "method": {"name": "r²SCAN+rVV10, with Bader's analysis of the density", "program": "our DFT code", "known_error": "In our tests on over 100 crystals, our DFT code's and VASP's mean charges of an element differed by 0.01 e in the median, and by about 0.3 e at most, in perchlorates, where our DFT code's match a calculation with all the electrons."}, "notes": ["A Bader charge is not an oxidation state: in a salt it's usually smaller, and in an alloy it also counts how the atoms share the space.", "Our own script averages the atoms' charges, and gives any maximum of the density on a bond between two like atoms of a non-metal or metalloid to those atoms.", "Electrons between the atoms, as in an electride, count as an atom's unless the density has a maximum there.", "The values leave out spin–orbit coupling.", "The remaining notes are on the crystal's structure and ground state.", "Nearly all the compounds of Po from which the hull is built are copies of like elements' compounds, so a missing competing phase is likelier than usual."], "caution": "The crystal's structure or ground state is in some doubt; see the notes after the results.", "values": {"mean_charges_e": {"In": 0.53, "Ge": -0.49, "Sb": -0.55, "Po": -0.54}, "mean_basin_volumes_Å3": {"In": 27.8, "Ge": 30.9, "Sb": 41.8, "Po": 47.6}}, "structure": {"cell": {"a": 6.491, "c": 12.977}, "sites": [["In", "8i", 0.2242, 0.2242, 0.1242], ["Ge", "2a", 0, 0, 0], ["Sb", "4d", 0, 0.5, 0.25], ["Po", "2b", 0, 0, 0.5]], "relaxed_in": "r²SCAN+rVV10", "starting_structure": "a guess, made by putting other elements into another crystal's structure, with its cell estimated from like compounds, by learned potentials and a fit to DFT's volumes"}, "ground_state": {"method": "r²SCAN+rVV10", "program": "our DFT code", "energy_above_hull_meV_per_atom": 12, "magnetic_order": "none"}, "notes_on_the_results": {"notes": ["The remaining notes are on the crystal's structure and ground state.", "The ground state's bands, in r²SCAN+rVV10, touch or overlap only slightly, and that functional can close a real gap."]}, "run_times": {"this_property": ["Our DFT code, r²SCAN+rVV10 single point with Bader charges (8 atoms, 392 k-points): 66 s on 4 vCPUs (Intel Xeon)."]}}